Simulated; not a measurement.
{"formula": "Sr3MgSiN4", "space_group": "Pnna", "property": "band gap", "method": {"name": "HSE06, without phonons or spin–orbit coupling, but for the values that name the coupling", "program": "dft", "known_error": "In our tests on 150 semiconductors to which it gave 1 to 4 eV, HSE06 missed the measured gap by 0.3 eV on average, and was up to about 1 eV too narrow in ionic ones."}, "notes": ["Coordinates of k are in the reciprocal axes of the conventional cell."], "values": {"band_gap_eV": 2.54, "gap_type": "indirect, but nearly direct", "valence_top_at": "zone-boundary point k = (0, 0, 0.5)", "conduction_bottom_at": "Γ", "least_direct_gap_eV": 2.57, "least_direct_gap_at": "Γ", "band_gap_with_spin_orbit_eV": 2.54}, "structure": {"cell": {"a": 5.839, "b": 10.188, "c": 9.593}, "sites": [["Sr", "4c", 0.25, 0, 0.0898], ["Sr", "8e", 0.1113, 0.1526, 0.4082], ["Mg", "4d", 0.6587, 0.25, 0.25], ["Si", "4c", 0.25, 0, 0.7664], ["N", "8e", 0.0289, 0.0793, 0.6649], ["N", "8e", 0.1221, 0.6284, 0.6353]], "relaxed_in": "r²SCAN", "starting_structure": "a guess, made by putting other elements into another crystal's structure, and relaxing or resizing it with learned potentials"}, "ground_state": {"method": "r²SCAN", "program": "dft", "energy_above_hull_meV_per_atom": 0, "band_gap_eV": 1.98, "magnetic_order": "none"}, "notes_on_the_results": {"notes": ["Spin–orbit coupling doesn't change the gap in r²SCAN on this structure, and so is taken not to change HSE06's."]}, "run_times": {"this_property": ["HSE06 single point (36 atoms, 16 k-points): 28 s on 32 vCPUs (AMD EPYC).", "r²SCAN+SOC single point with band energies (36 atoms, 16 k-points, with a search for the band edges over many further k-points): 48 s on 16 vCPUs (AMD EPYC).", "Together these used 28 vCPU-minutes.", "Of these, the runs added for a study of the band edges with spin–orbit coupling (methods run: r²SCAN+SOC) used 13 vCPU-minutes.", "A calculation may also rest on runs that weren't added for it."]}}